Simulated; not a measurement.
{"subject": "Diffusion of Cl along the coincidence interface of Mo(110) with N-terminated WC-type TaN(0001)", "series": ["Solutes and the host's own atoms diffusing along the coincidence interface of Mo(110) with N-terminated WC-type TaN(0001), in which the moving element changes", "Diffusion of Cl along interfaces of Mo (bcc), in which the liner or cap changes"], "method": "Plane-wave PAW r²SCAN, at a cutoff of 510 eV, with no spin–orbit coupling, zero-point energy, tunnelling or entropy. The periodic cell has 187 sites and one defect, 7.7 Å from its images. Its size is fixed, as are the atoms at its second interface, 12.6 Å away through the Mo and 10.1 Å on the other side. The perfect crystal's cell has 128 sites, and meshes that are about as dense. A learned potential proposed the defect's forms and the hops between them, some of several atoms at once, from 4.5 Å into the Mo, where heights are negative, to 1.0 Å beyond the interface. The guest wasn't tried on the sites of the TaN or inside that, where it may lie lower. An optimiser of ours then relaxed on r²SCAN's forces the forms that might be lowest, and the forms and saddles of the lowest routes, aiming at 0.03 eV/Å, on 3 k-points and with a Gaussian smearing of 0.25 eV. Those runs had no spin. It passed by those of the host's hops that the potential, corrected by the case's DFT results, put about 0.3 eV or more under their route's top. For some lesser hop it found only a path that stays under the route's top, and no saddle. Hops in which atoms pass from site to site in a ring round the cell were left out. Each relaxed hop was traced from end to end, in steps that move no atom by more than about 1 Å, so a short one may have no points but its ends and its top. No frequencies were calculated. Each energy is a single point on 24 k-points, with a search for lower electronic states, extrapolated from a smearing of 0.15 eV. There the program solves a few k-points and interpolates to the rest, and the search's trials take a coarser mesh. The other methods are such single points on r²SCAN's deciding structures, on 24 k-points, scaled to their own volume of Mo: PBEsol (480 eV, lengths × 0.9932) and RPBE (480 eV, lengths × 1.008). Lengths, charges and moments are r²SCAN's. A route is a chain of hops that carries Cl on without end, at least partly along the named direction, and its migration barrier is its highest point over that defect's lowest form. A guest and its vacancy or extra atom travel together, within about half the cell's width, so routes on which they part are left out. Each activation energy counts from the lowest state in its own cell, so where the interface binds the mover it can have a higher one than the crystal and still carry more. An activation energy adds the cost of forming that defect from the lowest state of Cl in the same cell, with the host's atoms taken from or given to the perfect crystal.", "known_errors": "In random cases without a gap, a second search, twice as hard and on another potential, changed the easiest direction's value by 0.03 eV on average (2% of the mean value), and by over 0.1 eV in 4 of 32, and the other direction's by 0.02 eV on average (1% of the mean value), and by over 0.1 eV in 3 of 32. In tests, mostly of metals' grain boundaries, a new search in a cell of about twice the area changed the easiest direction's value by 0.15 eV on average (8% of the mean value), and by over 0.1 eV in 7 of 12, and the other direction's by 0.13 eV on average (6% of the mean value), and by over 0.1 eV in 3 of 11. One ordered boundary or interface at 0 K isn't a real one, which is more disordered and has many routes.", "lab_check": "This sort missed its lab check, of activation energies along wires' interfaces. Differences between liners or caps were off by 0.39 eV, or 128% of their measured size. Real liners and caps are often amorphous, and ours are crystals.", "clean_interface": {"method": "r²SCAN", "surface_cells_of_wire_and_partner": [15, 14], "angle_between_their_shortest_lattice_vectors_deg": 0.4, "wire_strain_percent": 0, "partner_principal_strains_percent": [1.4, -0.7], "wire_thickness_A": 12.6, "partner_thickness_A": 10.1, "wire_atoms_in_a_full_layer": 15, "wire_atoms_added_at_the_interface": -1, "wires_outer_layers": [{"atoms": 14, "spacing_from_the_partners_first_layer_A": 1.42}], "pairs_across_the_interface": {"Mo-N": {"shortest_A": 2.14, "within_2.7_A": {"pairs_per_nm2": 39.9, "mean_A": 2.22}}, "Mo-Ta": {"shortest_A": 2.81, "within_3.89_A": {"pairs_per_nm2": 13.3, "mean_A": 2.83}}}, "work_of_parting_one_layer_within_the_wire_J_m2": 5.94, "found_by": "learned potentials' searches over translations and the number of the wire's atoms, with the lowest forms relaxed in r²SCAN. The orientation and termination were chosen, and the interface was kept sharp."}, "in_the_perfect_crystal": [{"defect": "Cl on a site", "searched": {"PET-MAD": {"starts": 5, "forms": 1}, "r²SCAN": {"forms": 1}}, "forms": [{"form": "A", "Cl": {"neighbours_A": {"Mo": [2.49, 2.49, 2.49, 2.49]}, "next_atom_beyond_those_A": 2.77, "Voronoi_volume_A3": 15.7, "from_the_nearest_Mo_site_A": 0.47, "Bader_charge_e": -0.8}, "over_the_lowest_form_eV": {"r²SCAN": 0.0}}], "lowest_form_over_the_lowest_state_of_Cl_here_eV": {"r²SCAN": 0.0, "PBEsol": 0.0, "RPBE": 0.0}}, {"defect": "Cl in place of Mo, with one Mo vacancy", "not_calculated": "The learned potential put this defect's forms, and any routes that it found, over 1 eV above another's."}, {"defect": "Cl as an interstitial, or on a site beside an interstitial Mo atom", "searched": {"PET-MAD": {"starts": 42, "forms": 2, "paths": 99}, "r²SCAN": {"forms": 2, "paths": 4, "further_tops_looked_at": 4}}, "forms": [{"form": "A", "Cl": {"neighbours_A": {"Mo": [2.17, 2.17, 2.17, 2.17]}, "next_atom_beyond_those_A": 2.86, "Voronoi_volume_A3": 12.3, "from_the_nearest_Mo_site_A": 1.76, "Bader_charge_e": -0.99}, "over_the_lowest_form_eV": {"r²SCAN": 0.0}}], "lowest_form_over_the_lowest_state_of_Cl_here_eV": {"r²SCAN": 2.98, "PBEsol": 3.1, "RPBE": 2.91}, "main_hops": [{"hop": 1, "between_forms": ["A", "A"], "atoms_that_move_A": [["Cl", 1.11]], "Cl_at_the_top": {"neighbours_A": {"Mo": [2.15, 2.15, 2.17, 2.38, 2.4]}, "next_atom_beyond_those_A": 2.9, "Voronoi_volume_A3": 12.5, "Bader_charge_e": -0.99}, "top_over_its_two_ends_eV": {"r²SCAN": [0.09, 0.09]}, "top_over_the_lowest_form_eV": {"r²SCAN": 0.09}}], "lowest_route_in_any_direction": {"hops_in_a_repeat": 3, "repeat_A": 2.74, "highest_hop": 1, "migration_barrier_eV": {"r²SCAN": 0.09, "PBEsol": 0.06, "RPBE": 0.08}}}], "at_the_interface": [{"defect": "Cl on a site", "searched": {"PET-MAD": {"starts": 45, "forms": 29}, "r²SCAN": {"forms": 3}}, "forms": [{"form": "A", "Cl": {"height_A": -1.3, "neighbours_A": {"Mo": [2.38, 2.42, 2.46, 2.57, 2.58], "N": [2.62, 2.67]}, "next_atom_beyond_those_A": 3.21, "Voronoi_volume_A3": 15.0, "from_the_nearest_Mo_site_A": 0.95, "Bader_charge_e": -0.72}, "over_the_lowest_form_eV": {"r²SCAN": 0.0}}, {"form": "B", "Cl": {"height_A": -1.27, "neighbours_A": {"Mo": [2.36, 2.41, 2.47, 2.53, 2.7], "N": [2.6, 2.66]}, "next_atom_beyond_those_A": 3.16, "Voronoi_volume_A3": 15.1, "from_the_nearest_Mo_site_A": 0.96, "Bader_charge_e": -0.71}, "over_the_lowest_form_eV": {"r²SCAN": 0.03}}, {"form": "C", "Cl": {"height_A": -1.33, "neighbours_A": {"Mo": [2.39, 2.42, 2.46, 2.52, 2.63], "N": [2.65, 2.67]}, "next_atom_beyond_those_A": 3.2, "Voronoi_volume_A3": 15.0, "from_the_nearest_Mo_site_A": 0.86, "Bader_charge_e": -0.72}, "over_the_lowest_form_eV": {"r²SCAN": 0.09}}], "lowest_form_over_the_lowest_state_of_Cl_here_eV": {"r²SCAN": 0.0, "PBEsol": 0.0, "RPBE": 0.0}}, {"defect": "Cl in place of Mo, with one Mo vacancy", "searched": {"PET-MAD": {"starts": 300, "forms": 282, "paths": 720}, "r²SCAN": {"forms": 59, "paths": 45, "further_tops_looked_at": 17}}, "forms": [{"form": "A", "Cl": {"height_A": -1.82, "neighbours_A": {"Mo": [2.51, 2.54, 2.58, 2.64]}, "next_atom_beyond_those_A": 2.97, "Voronoi_volume_A3": 19.7, "from_the_nearest_Mo_site_A": 1.31, "Bader_charge_e": -0.7}, "emptiest_Mo_site_before_it_was_emptied": {"height_A": -0.71, "neighbours_A": {"N": [2.17, 2.21, 2.27]}, "next_atom_beyond_those_A": 2.64, "Voronoi_volume_A3": 13.9}, "nearest_atom_to_that_site_now_A": 1.46, "Cl_to_that_A": 1.46, "over_the_lowest_form_eV": {"r²SCAN": 0.0}}, {"form": "B", "Cl": {"height_A": -1.79, "neighbours_A": {"Mo": [2.51, 2.52, 2.55, 2.66], "N": [2.94, 3.02]}, "next_atom_beyond_those_A": 3.34, "Voronoi_volume_A3": 19.7, "from_the_nearest_Mo_site_A": 1.36, "Bader_charge_e": -0.7}, "emptiest_Mo_site_before_it_was_emptied": {"height_A": -0.7, "neighbours_A": {"N": [2.16, 2.23, 2.25]}, "next_atom_beyond_those_A": 2.67, "Voronoi_volume_A3": 13.8}, "nearest_atom_to_that_site_now_A": 1.47, "Cl_to_that_A": 1.47, "over_the_lowest_form_eV": {"r²SCAN": 0.03}}, {"form": "C", "Cl": {"height_A": -1.34, "neighbours_A": {"Mo": [2.34, 2.42, 2.46, 2.52], "N": [2.56]}, "next_atom_beyond_those_A": 2.94, "Voronoi_volume_A3": 16.1, "from_the_nearest_Mo_site_A": 0.83, "Bader_charge_e": -0.68}, "emptiest_Mo_site_before_it_was_emptied": {"height_A": -0.71, "neighbours_A": {"N": [2.17, 2.21, 2.27]}, "next_atom_beyond_those_A": 2.64, "Voronoi_volume_A3": 13.9}, "nearest_atom_to_that_site_now_A": 2.26, "Cl_to_that_A": 2.61, "over_the_lowest_form_eV": {"r²SCAN": 0.62}}, {"form": "D", "Cl": {"height_A": -1.31, "neighbours_A": {"Mo": [2.35, 2.39, 2.47, 2.68], "N": [2.52, 2.83]}, "next_atom_beyond_those_A": 3.0, "Voronoi_volume_A3": 16.4, "from_the_nearest_Mo_site_A": 0.91, "Bader_charge_e": -0.65}, "emptiest_Mo_site_before_it_was_emptied": {"height_A": -0.72, "neighbours_A": {"N": [2.18, 2.18, 2.3]}, "next_atom_beyond_those_A": 2.63, "Voronoi_volume_A3": 14.0}, "nearest_atom_to_that_site_now_A": 2.28, "Cl_to_that_A": 2.38, "over_the_lowest_form_eV": {"r²SCAN": 0.67}}, {"form": "E", "Cl": {"height_A": -1.35, "neighbours_A": {"Mo": [2.38, 2.43, 2.44], "N": [2.58]}, "next_atom_beyond_those_A": 2.84, "Voronoi_volume_A3": 16.8, "from_the_nearest_Mo_site_A": 0.85, "Bader_charge_e": -0.66}, "emptiest_Mo_site_before_it_was_emptied": {"height_A": -0.71, "neighbours_A": {"N": [2.14, 2.23, 2.27]}, "next_atom_beyond_those_A": 2.61, "Voronoi_volume_A3": 13.9}, "nearest_atom_to_that_site_now_A": 2.14, "Cl_to_that_A": 2.41, "over_the_lowest_form_eV": {"r²SCAN": 0.68}}, {"form": "F", "Cl": {"height_A": -1.32, "neighbours_A": {"Mo": [2.33, 2.44, 2.52, 2.57], "N": [2.48]}, "next_atom_beyond_those_A": 2.83, "Voronoi_volume_A3": 16.8, "from_the_nearest_Mo_site_A": 1.22, "Bader_charge_e": -0.67}, "emptiest_Mo_site_before_it_was_emptied": {"height_A": -0.73, "neighbours_A": {"N": [2.16, 2.22, 2.29]}, "next_atom_beyond_those_A": 2.63, "Voronoi_volume_A3": 13.5}, "nearest_atom_to_that_site_now_A": 1.91, "Cl_to_that_A": 1.91, "over_the_lowest_form_eV": {"r²SCAN": 0.98}}, {"form": "G", "Cl": {"height_A": -1.33, "neighbours_A": {"Mo": [2.4, 2.41, 2.43, 2.45], "N": [2.56]}, "next_atom_beyond_those_A": 2.88, "Voronoi_volume_A3": 16.2, "from_the_nearest_Mo_site_A": 1.37, "Bader_charge_e": -0.68}, "emptiest_Mo_site_before_it_was_emptied": {"height_A": -0.72, "neighbours_A": {"N": [2.14, 2.23, 2.27]}, "next_atom_beyond_those_A": 2.62, "Voronoi_volume_A3": 13.8}, "nearest_atom_to_that_site_now_A": 2.1, "Cl_to_that_A": 3.04, "host_atoms_well_off_their_sites": 2, "over_the_lowest_form_eV": {"r²SCAN": 1.01}}, {"form": "H", "Cl": {"height_A": -1.28, "neighbours_A": {"Mo": [2.35, 2.41, 2.43, 2.44], "N": [2.65, 2.65]}, "next_atom_beyond_those_A": 3.21, "Voronoi_volume_A3": 16.3, "from_the_nearest_Mo_site_A": 1.04, "Bader_charge_e": -0.65}, "emptiest_Mo_site_before_it_was_emptied": {"height_A": -0.72, "neighbours_A": {"N": [2.17, 2.23, 2.27]}, "next_atom_beyond_those_A": 2.65, "Voronoi_volume_A3": 13.5}, "nearest_atom_to_that_site_now_A": 2.2, "Cl_to_that_A": 2.2, "over_the_lowest_form_eV": {"r²SCAN": 1.11}}, {"form": "I", "Cl": {"height_A": -1.29, "neighbours_A": {"Mo": [2.34, 2.48, 2.49, 2.5, 2.68], "N": [2.65, 2.7, 2.95]}, "next_atom_beyond_those_A": 3.28, "Voronoi_volume_A3": 15.2, "from_the_nearest_Mo_site_A": 0.77, "Bader_charge_e": -0.71}, "emptiest_Mo_site_before_it_was_emptied": {"height_A": -0.71, "neighbours_A": {"N": [2.19, 2.23, 2.23]}, "next_atom_beyond_those_A": 2.68, "Voronoi_volume_A3": 13.5}, "nearest_atom_to_that_site_now_A": 2.25, "Cl_to_that_A": 3.09, "over_the_lowest_form_eV": {"r²SCAN": 1.93}}, {"form": "J", "Cl": {"height_A": -1.26, "neighbours_A": {"Mo": [2.32, 2.41, 2.44, 2.58, 2.65], "N": [2.61, 2.66]}, "next_atom_beyond_those_A": 3.03, "Voronoi_volume_A3": 14.9, "from_the_nearest_Mo_site_A": 0.8, "Bader_charge_e": -0.72}, "emptiest_Mo_site_before_it_was_emptied": {"height_A": -0.7, "neighbours_A": {"N": [2.19, 2.22, 2.24]}, "next_atom_beyond_those_A": 2.71, "Voronoi_volume_A3": 13.6}, "nearest_atom_to_that_site_now_A": 2.26, "Cl_to_that_A": 3.04, "over_the_lowest_form_eV": {"r²SCAN": 2.1}}], "lowest_form_over_the_lowest_state_of_Cl_here_eV": {"r²SCAN": 0.94, "PBEsol": 1.12, "RPBE": 0.78}, "main_hops": [{"hop": 1, "between_forms": ["G", "C"], "atoms_that_move_A": [["Cl", 2.43], ["Mo", 1.61], ["Mo", 1.16]], "Cl_at_the_top": {"height_A": -1.21, "neighbours_A": {"N": [2.26], "Mo": [2.33, 2.46, 2.53]}, "next_atom_beyond_those_A": 2.9, "Voronoi_volume_A3": 17.7, "Bader_charge_e": -0.62}, "top_over_its_two_ends_eV": {"r²SCAN": [0.89, 1.28]}, "top_over_the_lowest_form_eV": {"r²SCAN": 1.9}}, {"hop": 2, "between_forms": ["E", "D"], "atoms_that_move_A": [["Mo", 3.47]], "Mo_at_the_top": {"height_A": -0.86, "neighbours_A": {"N": [2.0]}, "next_atom_beyond_those_A": 2.47, "Voronoi_volume_A3": 15.5, "Bader_charge_e": 0.79}, "top_over_its_two_ends_eV": {"r²SCAN": [1.33, 1.33]}, "top_over_the_lowest_form_eV": {"r²SCAN": 2.01}}, {"hop": 3, "between_forms": ["one that isn't listed", "one that isn't listed"], "atoms_that_move_A": [["Mo", 2.81]], "Mo_at_the_top": {"height_A": -2.97, "neighbours_A": {"Cl": [2.3], "Mo": [2.51, 2.57, 2.78, 2.85, 2.91]}, "next_atom_beyond_those_A": 3.14, "Voronoi_volume_A3": 19.2, "Bader_charge_e": 0.28}, "top_over_the_lowest_form_eV": {"r²SCAN": 3.55}}, {"hop": 4, "between_forms": ["I", "F"], "atoms_that_move_A": [["Mo", 2.91], ["Cl", 1.35]], "Cl_at_the_top": {"height_A": -1.31, "neighbours_A": {"Mo": [2.39, 2.39, 2.44, 2.54, 2.62], "N": [2.61, 2.81]}, "next_atom_beyond_those_A": 3.03, "Voronoi_volume_A3": 15.1, "Bader_charge_e": -0.72}, "top_over_its_two_ends_eV": {"r²SCAN": [1.62, 2.57]}, "top_over_the_lowest_form_eV": {"r²SCAN": 3.55}}, {"hop": 5, "between_forms": ["J", "H"], "atoms_that_move_A": [["Mo", 2.87]], "Mo_at_the_top": {"height_A": -0.71, "neighbours_A": {"N": [2.02, 2.22], "Mo": [2.43, 2.59], "Cl": [2.59]}, "next_atom_beyond_those_A": 2.79, "Voronoi_volume_A3": 15.4, "Bader_charge_e": 0.91}, "top_over_its_two_ends_eV": {"r²SCAN": [1.49, 2.48]}, "top_over_the_lowest_form_eV": {"r²SCAN": 3.6}}], "lowest_route_along_[-111]": {"highest_hop": 5, "migration_barrier_eV": {"r²SCAN": 3.6, "PBEsol": 3.64, "RPBE": 3.23}}, "lowest_route_along_[1-12]": {"highest_hop": 2, "migration_barrier_eV": {"r²SCAN": 2.01, "PBEsol": 2.1, "RPBE": 1.76}}}, {"defect": "Cl as an interstitial, or on a site beside an interstitial Mo atom", "searched": {"PET-MAD": {"starts": 329, "forms": 97, "paths": 725}, "r²SCAN": {"forms": 33, "paths": 11, "further_tops_looked_at": 19}}, "forms": [{"form": "A", "Cl": {"height_A": -1.3, "neighbours_A": {"Mo": [2.29, 2.37, 2.45, 2.53, 2.6, 2.6, 2.85, 2.99], "N": [2.5, 2.74]}, "next_atom_beyond_those_A": 3.3, "Voronoi_volume_A3": 12.7, "from_the_nearest_Mo_site_A": 1.07, "Bader_charge_e": -0.82}, "Mo_atom_farthest_off_a_site": {"height_A": -0.77, "neighbours_A": {"N": [2.01]}, "next_atom_beyond_those_A": 2.57, "Voronoi_volume_A3": 13.6, "from_the_nearest_Mo_site_A": 1.38}, "Cl_to_that_A": 3.4, "host_atoms_well_off_their_sites": 4, "over_the_lowest_form_eV": {"r²SCAN": 0.0}}, {"form": "B", "Cl": {"height_A": -1.3, "neighbours_A": {"Mo": [2.28, 2.37, 2.44, 2.54, 2.59, 2.64, 2.88, 2.97], "N": [2.51, 2.71]}, "next_atom_beyond_those_A": 3.3, "Voronoi_volume_A3": 12.7, "from_the_nearest_Mo_site_A": 0.96, "Bader_charge_e": -0.82}, "Mo_atom_farthest_off_a_site": {"height_A": -0.77, "neighbours_A": {"N": [2.0]}, "next_atom_beyond_those_A": 2.49, "Voronoi_volume_A3": 13.6, "from_the_nearest_Mo_site_A": 1.42}, "Cl_to_that_A": 3.4, "host_atoms_well_off_their_sites": 4, "over_the_lowest_form_eV": {"r²SCAN": 0.03}}, {"form": "C", "Cl": {"height_A": -1.32, "neighbours_A": {"Mo": [2.3, 2.39, 2.45, 2.51, 2.62, 2.63, 2.8], "N": [2.49, 2.79]}, "next_atom_beyond_those_A": 3.02, "Voronoi_volume_A3": 12.8, "from_the_nearest_Mo_site_A": 1.2, "Bader_charge_e": -0.82}, "Mo_atom_farthest_off_a_site": {"height_A": -0.93, "neighbours_A": {"N": [2.03]}, "next_atom_beyond_those_A": 2.51, "Voronoi_volume_A3": 13.3, "from_the_nearest_Mo_site_A": 1.49}, "Cl_to_that_A": 2.51, "host_atoms_well_off_their_sites": 3, "over_the_lowest_form_eV": {"r²SCAN": 0.06}}, {"form": "D", "Cl": {"height_A": -2.07, "neighbours_A": {"Mo": [2.23, 2.23, 2.25, 2.27, 2.4, 2.48]}, "next_atom_beyond_those_A": 2.85, "Voronoi_volume_A3": 11.9, "from_the_nearest_Mo_site_A": 1.77, "Bader_charge_e": -1.09}, "over_the_lowest_form_eV": {"r²SCAN": 0.4}}, {"form": "E", "Cl": {"height_A": -2.0, "neighbours_A": {"Mo": [2.21, 2.23, 2.31, 2.34, 2.41, 2.52, 2.75]}, "next_atom_beyond_those_A": 2.95, "Voronoi_volume_A3": 12.1, "from_the_nearest_Mo_site_A": 1.65, "Bader_charge_e": -1.05}, "over_the_lowest_form_eV": {"r²SCAN": 0.69}}, {"form": "F", "Cl": {"height_A": -1.45, "neighbours_A": {"Mo": [2.19, 2.21, 2.25, 2.26, 2.44, 2.49], "N": [2.78, 2.83, 2.84]}, "next_atom_beyond_those_A": 3.41, "Voronoi_volume_A3": 11.5, "from_the_nearest_Mo_site_A": 1.71, "Bader_charge_e": -0.93}, "over_the_lowest_form_eV": {"r²SCAN": 1.01}}, {"form": "G", "Cl": {"height_A": -1.43, "neighbours_A": {"Mo": [2.17, 2.21, 2.23, 2.25]}, "next_atom_beyond_those_A": 2.54, "Voronoi_volume_A3": 11.6, "from_the_nearest_Mo_site_A": 1.68, "Bader_charge_e": -0.91}, "over_the_lowest_form_eV": {"r²SCAN": 1.49}}], "lowest_form_over_the_lowest_state_of_Cl_here_eV": {"r²SCAN": 1.0, "PBEsol": 1.05, "RPBE": 1.07}, "main_hops": [{"hop": 1, "between_forms": ["one that isn't listed", "one that isn't listed"], "atoms_that_move_A": [["Mo", 2.72], ["Cl", 2.15]], "Cl_at_the_top": {"height_A": -1.3, "neighbours_A": {"Mo": [2.19, 2.2, 2.23, 2.27], "N": [2.34]}, "next_atom_beyond_those_A": 2.92, "Voronoi_volume_A3": 12.8, "Bader_charge_e": -0.85}, "top_over_the_lowest_form_eV": {"r²SCAN": 1.82}}, {"hop": 2, "between_forms": ["D", "E"], "atoms_that_move_A": [["Cl", 2.8], ["Mo", 0.83]], "Cl_at_the_top": {"height_A": -1.99, "neighbours_A": {"Mo": [2.19, 2.22, 2.22, 2.24]}, "next_atom_beyond_those_A": 2.77, "Voronoi_volume_A3": 13.4, "Bader_charge_e": -0.96}, "top_over_its_two_ends_eV": {"r²SCAN": [1.44, 1.14]}, "top_over_the_lowest_form_eV": {"r²SCAN": 1.83}}, {"hop": 3, "between_forms": ["F", "G"], "atoms_that_move_A": [["Cl", 3.06]], "Cl_at_the_top": {"height_A": -1.73, "neighbours_A": {"Mo": [2.12, 2.14, 2.23, 2.3, 2.56, 2.62], "N": [2.66]}, "next_atom_beyond_those_A": 3.15, "Voronoi_volume_A3": 11.9, "Bader_charge_e": -1.01}, "top_over_its_two_ends_eV": {"r²SCAN": [1.87, 1.39]}, "top_over_the_lowest_form_eV": {"r²SCAN": 2.88}}], "lowest_route_along_[-111]": {"hops_in_a_repeat": 11, "repeat_A": {"[-111]": 13.64, "[1-12]": 7.72}, "highest_hop": 3, "migration_barrier_eV": {"r²SCAN": 2.88, "PBEsol": 2.59, "RPBE": 2.71}}, "lowest_route_along_[1-12]": {"hops_in_a_repeat": 7, "repeat_A": {"[-111]": 0.0, "[1-12]": 7.72}, "highest_hop": 2, "migration_barrier_eV": {"r²SCAN": 1.83, "PBEsol": 1.74, "RPBE": 1.71}}}], "result": {"in the perfect crystal": {"carried_in_r²SCAN_by": "Cl as an interstitial, or on a site beside an interstitial Mo atom", "activation_energy_eV": {"r²SCAN": 3.07, "PBEsol": 3.16, "RPBE": 2.99}}, "along [-111]": {"carried_in_r²SCAN_by": "Cl as an interstitial, or on a site beside an interstitial Mo atom", "activation_energy_eV": {"r²SCAN": 3.88, "PBEsol": 3.64, "RPBE": 3.77}}, "along [1-12]": {"carried_in_r²SCAN_by": "Cl as an interstitial, or on a site beside an interstitial Mo atom", "activation_energy_eV": {"r²SCAN": 2.83, "PBEsol": 2.79, "RPBE": 2.54}}, "segregation_energy_eV_negative_if_bound": {"r²SCAN": -1.52, "PBEsol": -1.01, "RPBE": -1.34}, "easiest_top_over_the_lowest_state_in_the_perfect_crystal_eV": {"r²SCAN": 1.32, "PBEsol": 1.78, "RPBE": 1.2}, "easiest_direction_less_the_perfect_crystal_eV": {"r²SCAN": -0.23, "PBEsol": -0.38, "RPBE": -0.46}, "agreement": "The methods agree on the sign. In r²SCAN, PBEsol and RPBE the activation energy is lower along the interface. They span 0.23 eV, or 50% of the largest.", "with_the_segregation_energy_counted": {"about": "That difference plus the segregation energy is the change in the activation energy of the flux of Cl, while it's dilute and in equilibrium with the perfect crystal. A strongly bound one soon fills its sites, and then gains less.", "easiest_direction_less_the_perfect_crystal_eV": {"r²SCAN": -1.75, "PBEsol": -1.38, "RPBE": -1.79}, "agreement": "The methods agree on the sign. In r²SCAN, PBEsol and RPBE that flux has a lower activation energy along the interface. They span 0.41 eV, or 23% of the largest."}, "log10_rates": {"about": "The common logarithm of (kT/h) exp(−E/kT), per second, with that activation energy as E. The prefactor is assumed, and entropies and correlation are left out, so it may be off by a few powers of ten.", "at_100_C": {"easiest direction": {"r²SCAN": -25.3, "PBEsol": -24.8, "RPBE": -21.4, "spread": 3.9}, "perfect crystal": {"r²SCAN": -28.6, "PBEsol": -29.8, "RPBE": -27.5, "spread": 2.3}}, "at_400_C": {"easiest direction": {"r²SCAN": -8.0, "PBEsol": -7.7, "RPBE": -5.9, "spread": 2.1}, "perfect crystal": {"r²SCAN": -9.8, "PBEsol": -10.5, "RPBE": -9.2, "spread": 1.3}}}}, "structures": {"of": "Cl as an interstitial, or on a site beside an interstitial Mo atom, at the interface, relaxed in r²SCAN", "cell_A": [[0.0, 7.7175, 0.0], [-13.6428, 0.0, 0.0], [0.6107, 1.8029, 22.695]], "interface_at_z_A": 11.35, "symbols": "Ta Ta Ta Ta Ta Ta Ta Ta Ta Ta Ta Ta Ta Ta N N N N N N N N N N N N N N Mo Mo Mo Mo Mo Mo Mo Mo Mo Mo Mo Mo Mo Mo Mo N N N N N N N N N N N N N N Ta Ta Ta Ta Ta Ta Ta Ta Ta Ta Ta Ta Ta Ta N N N N N N N N N N N N N N Ta Ta Ta Ta Ta Ta Ta Ta Ta Ta Ta Ta Ta Ta N N N N N N N N N N N N N N Mo Mo Mo Mo Mo Mo Mo Mo Mo Mo Mo Mo Mo Mo Mo Mo Mo Mo Mo Mo Mo Mo Mo Mo Mo Mo Mo Mo Mo Mo Mo Mo Mo Mo Mo Mo Mo Mo Mo Mo Mo Mo Mo Mo Mo Mo Mo Mo Mo Mo Mo Mo Mo Mo Mo Mo Mo Mo Mo Mo Mo Mo Mo Mo Mo Mo Mo Mo Mo Mo Mo Mo Mo Mo Cl", "lowest_form_A": [[10.18, -2.98, 19.2], [7.3, -2.43, 19.22], [4.36, -1.84, 19.28], [1.38, -1.24, 19.28], [12.1, -0.73, 19.21], [9.22, -0.23, 19.19], [6.33, 0.34, 19.23], [3.37, 0.92, 19.3], [14.04, 1.52, 19.24], [11.14, -5.72, 19.2], [8.26, -5.19, 19.2], [5.35, -4.61, 19.26], [2.38, -4.01, 19.32], [13.06, -3.46, 19.22], [10.5, -1.34, 20.61], [7.66, -0.77, 20.51], [4.77, -0.21, 20.51], [1.61, 0.48, 20.64], [12.4, 0.93, 20.63], [9.55, 1.38, 20.6], [6.69, -5.72, 20.5], [3.77, -5.15, 20.58], [0.64, -4.49, 20.63], [11.44, -4.07, 20.61], [8.6, -3.58, 20.58], [5.73, -2.95, 20.52], [2.65, -2.31, 20.7], [13.34, -1.78, 20.62], [2.84, -5.92, 22.24], [1.86, -3.54, 22.28], [1.14, -0.99, 22.14], [5.51, -5.69, 22.22], [4.52, -3.18, 22.16], [3.78, -0.6, 22.22], [8.24, -5.53, 22.07], [7.29, -3.04, 22.18], [6.44, -0.48, 22.2], [11.09, -5.78, 22.06], [10.14, -3.08, 22.05], [9.21, -0.42, 22.05], [13.85, 1.66, 22.1], [12.91, -3.39, 22.07], [12.03, -0.74, 22.06], [10.61, -1.28, 12.2], [7.71, -0.65, 12.09], [4.55, -0.16, 12.1], [1.72, 0.38, 12.08], [12.51, 0.85, 12.1], [9.64, -6.2, 12.18], [6.74, -5.58, 12.14], [3.62, -5.08, 12.07], [0.76, -4.62, 12.08], [11.56, -4.06, 12.16], [8.7, -3.44, 12.2], [5.55, -2.86, 12.03], [2.65, -2.36, 12.11], [13.46, -1.89, 12.1], [10.25, -2.93, 13.48], [7.29, -2.34, 13.4], [4.32, -1.8, 13.47], [1.41, -1.28, 13.51], [12.18, -0.75, 13.5], [9.27, -0.16, 13.44], [6.3, 0.43, 13.38], [3.36, 0.95, 13.48], [0.46, -6.26, 13.5], [11.22, -5.71, 13.47], [8.28, -5.1, 13.45], [5.33, -4.55, 13.42], [2.38, -4.02, 13.5], [13.14, -3.51, 13.5], [10.54, -1.28, 14.92], [7.59, -0.72, 14.87], [4.67, -0.16, 14.91], [1.76, 0.38, 14.94], [12.49, 0.91, 14.93], [9.56, -6.24, 14.91], [6.62, -5.67, 14.89], [3.7, -5.12, 14.93], [0.79, -4.6, 14.95], [11.52, -4.05, 14.93], [8.57, -3.47, 14.91], [5.64, -2.92, 14.89], [2.72, -2.37, 14.94], [13.46, -1.84, 14.95], [10.19, -2.95, 16.34], [7.27, -2.39, 16.32], [4.35, -1.83, 16.37], [1.43, -1.28, 16.39], [12.15, -0.74, 16.36], [9.22, -0.19, 16.32], [6.29, 0.37, 16.32], [3.38, 0.93, 16.38], [0.46, -6.24, 16.38], [11.17, -5.7, 16.34], [8.24, -5.15, 16.32], [5.32, -4.59, 16.34], [2.4, -4.03, 16.4], [13.12, -3.49, 16.37], [10.51, -1.3, 17.76], [7.6, -0.75, 17.75], [4.67, -0.18, 17.8], [1.74, 0.39, 17.83], [12.46, 0.92, 17.78], [9.54, -6.27, 17.75], [6.62, -5.71, 17.76], [3.69, -5.14, 17.83], [0.77, -4.57, 17.82], [11.48, -4.05, 17.77], [8.57, -3.51, 17.76], [5.65, -2.94, 17.78], [2.71, -2.38, 17.84], [13.44, -1.82, 17.8], [1.21, -1.27, 1.73], [0.3, -6.42, 1.75], [13.07, -3.83, 1.68], [3.95, -1.16, 1.73], [3.04, -6.35, 1.75], [2.13, -3.81, 1.74], [6.72, -1.1, 1.62], [5.78, -6.25, 1.62], [4.85, -3.71, 1.65], [9.45, -1.13, 1.61], [8.54, -6.25, 1.61], [7.62, -3.68, 1.61], [12.17, -1.23, 1.64], [11.25, -6.33, 1.63], [10.36, -3.73, 1.62], [0.29, -2.48, 3.93], [13.02, 0.1, 3.93], [12.11, -5.04, 3.92], [3.04, -2.49, 3.93], [2.12, 0.08, 3.95], [1.19, -5.06, 3.95], [5.78, -2.46, 3.88], [4.87, 0.1, 3.91], [3.95, -5.06, 3.92], [8.51, -2.44, 3.87], [7.6, 0.14, 3.86], [6.69, -5.01, 3.87], [11.22, -2.47, 3.88], [10.32, 0.12, 3.87], [9.41, -5.01, 3.86], [13.01, -3.76, 6.16], [12.1, -1.18, 6.14], [11.2, -6.31, 6.14], [2.09, -3.78, 6.14], [1.18, -1.21, 6.15], [0.28, -6.34, 6.16], [4.85, -3.81, 6.11], [3.92, -1.25, 6.1], [3.01, -6.38, 6.12], [7.58, -3.79, 6.08], [6.66, -1.22, 6.09], [5.75, -6.37, 6.09], [10.3, -3.76, 6.14], [9.4, -1.2, 6.09], [8.49, -6.34, 6.09], [12.12, -5.04, 8.43], [11.21, -2.47, 8.4], [10.3, 0.11, 8.39], [1.19, -5.09, 8.4], [0.3, -2.49, 8.42], [13.04, 0.1, 8.41], [3.82, -5.12, 8.27], [3.03, -2.57, 8.36], [2.12, 0.01, 8.4], [6.63, -5.15, 8.34], [5.73, -2.61, 8.3], [4.81, -0.04, 8.35], [9.34, -5.04, 8.41], [8.44, -2.51, 8.33], [7.62, 0.0, 8.22], [1.36, -1.31, 10.66], [12.15, -1.01, 10.65], [9.4, -1.13, 10.49], [6.7, -1.16, 10.4], [3.24, -6.69, 10.63], [0.42, -6.34, 10.65], [11.14, -6.22, 10.57], [8.3, -6.39, 10.62], [4.94, -4.29, 10.51], [2.26, -3.97, 10.65], [13.1, -3.66, 10.65], [10.27, -3.66, 10.52], [7.53, -3.7, 10.58], [4.11, -1.68, 10.62], [5.77, 1.17, 10.04]], "top_of_the_easiest_route_A": [[10.18, -2.98, 19.2], [7.3, -2.43, 19.22], [4.36, -1.84, 19.28], [1.38, -1.24, 19.28], [12.1, -0.73, 19.21], [9.22, -0.23, 19.19], [6.33, 0.34, 19.23], [3.37, 0.92, 19.3], [14.04, 1.52, 19.24], [11.14, -5.72, 19.2], [8.26, -5.19, 19.2], [5.35, -4.61, 19.26], [2.38, -4.01, 19.32], [13.06, -3.46, 19.22], [10.5, -1.34, 20.61], [7.66, -0.77, 20.51], [4.77, -0.21, 20.51], [1.61, 0.48, 20.64], [12.4, 0.93, 20.63], [9.55, 1.38, 20.6], [6.69, -5.72, 20.5], [3.77, -5.15, 20.58], [0.64, -4.49, 20.63], [11.44, -4.07, 20.61], [8.6, -3.58, 20.58], [5.73, -2.95, 20.52], [2.65, -2.31, 20.7], [13.34, -1.78, 20.62], [2.84, -5.92, 22.24], [1.86, -3.54, 22.28], [1.14, -0.99, 22.14], [5.51, -5.69, 22.22], [4.52, -3.18, 22.16], [3.78, -0.6, 22.22], [8.24, -5.53, 22.07], [7.29, -3.04, 22.18], [6.44, -0.48, 22.2], [11.09, -5.78, 22.06], [10.14, -3.08, 22.05], [9.21, -0.42, 22.05], [13.85, 1.66, 22.1], [12.91, -3.39, 22.07], [12.03, -0.74, 22.06], [10.51, -1.28, 12.02], [7.52, -0.69, 12.07], [4.63, -0.1, 12.08], [1.75, 0.39, 12.08], [12.49, 0.88, 12.07], [9.54, -6.17, 12.16], [6.56, -5.64, 12.07], [3.66, -5.09, 12.09], [0.78, -4.6, 12.08], [11.52, -4.08, 12.07], [8.55, -3.49, 12.1], [5.55, -2.88, 12.11], [2.7, -2.34, 12.08], [13.45, -1.87, 12.06], [10.19, -2.94, 13.45], [7.24, -2.36, 13.48], [4.31, -1.8, 13.5], [1.41, -1.27, 13.48], [12.13, -0.75, 13.45], [9.19, -0.18, 13.46], [6.26, 0.39, 13.47], [3.34, 0.95, 13.5], [0.44, -6.25, 13.48], [11.17, -5.7, 13.48], [8.21, -5.13, 13.49], [5.28, -4.56, 13.5], [2.38, -4.02, 13.5], [13.12, -3.5, 13.47], [10.51, -1.29, 14.89], [7.57, -0.73, 14.91], [4.64, -0.16, 14.94], [1.73, 0.38, 14.94], [12.46, 0.91, 14.91], [9.53, -6.25, 14.91], [6.59, -5.68, 14.92], [3.67, -5.12, 14.95], [0.77, -4.59, 14.93], [11.48, -4.04, 14.91], [8.56, -3.48, 14.9], [5.62, -2.92, 14.94], [2.7, -2.37, 14.95], [13.44, -1.84, 14.92], [10.18, -2.95, 16.33], [7.25, -2.39, 16.35], [4.33, -1.83, 16.39], [1.41, -1.27, 16.38], [12.13, -0.74, 16.34], [9.21, -0.19, 16.33], [6.28, 0.37, 16.36], [3.35, 0.93, 16.39], [0.44, -6.24, 16.37], [11.16, -5.7, 16.34], [8.23, -5.15, 16.34], [5.3, -4.59, 16.38], [2.38, -4.03, 16.4], [13.1, -3.49, 16.35], [10.51, -1.31, 17.75], [7.6, -0.76, 17.76], [4.66, -0.19, 17.81], [1.73, 0.39, 17.82], [12.45, 0.92, 17.78], [9.54, -6.27, 17.75], [6.62, -5.71, 17.77], [3.68, -5.14, 17.83], [0.76, -4.57, 17.81], [11.48, -4.05, 17.77], [8.57, -3.51, 17.76], [5.64, -2.94, 17.79], [2.7, -2.38, 17.84], [13.42, -1.82, 17.79], [1.23, -1.26, 1.72], [0.33, -6.42, 1.74], [13.09, -3.83, 1.67], [3.97, -1.15, 1.72], [3.06, -6.34, 1.75], [2.15, -3.8, 1.73], [6.73, -1.09, 1.62], [5.79, -6.24, 1.61], [4.86, -3.7, 1.64], [9.47, -1.12, 1.59], [8.56, -6.26, 1.6], [7.64, -3.67, 1.6], [12.19, -1.23, 1.63], [11.28, -6.33, 1.61], [10.37, -3.73, 1.6], [0.34, -2.48, 3.91], [13.08, 0.1, 3.9], [12.16, -5.03, 3.88], [3.08, -2.47, 3.93], [2.17, 0.09, 3.94], [1.25, -5.05, 3.94], [5.81, -2.43, 3.88], [4.91, 0.11, 3.91], [3.99, -5.04, 3.91], [8.54, -2.42, 3.83], [7.63, 0.16, 3.84], [6.71, -5.0, 3.83], [11.26, -2.45, 3.86], [10.36, 0.12, 3.86], [9.45, -5.01, 3.82], [13.09, -3.76, 6.11], [12.2, -1.22, 6.07], [11.29, -6.35, 6.08], [2.15, -3.76, 6.14], [1.25, -1.19, 6.14], [0.35, -6.33, 6.14], [4.88, -3.76, 6.11], [3.98, -1.17, 6.11], [3.06, -6.34, 6.12], [7.57, -3.77, 5.98], [6.73, -1.2, 6.1], [5.79, -6.31, 6.07], [10.38, -3.78, 6.05], [9.43, -1.2, 6.06], [8.55, -6.31, 6.01], [12.24, -5.0, 8.37], [11.35, -2.47, 8.3], [10.5, 0.01, 8.25], [1.29, -5.06, 8.4], [0.38, -2.45, 8.4], [13.12, 0.14, 8.39], [3.93, -5.1, 8.34], [3.08, -2.52, 8.36], [2.19, 0.06, 8.39], [6.6, -4.95, 8.4], [5.71, -2.49, 8.31], [4.84, 0.06, 8.31], [9.62, -5.36, 8.38], [8.6, -3.14, 8.2], [7.6, 0.46, 8.21], [1.43, -1.26, 10.64], [12.17, -0.94, 10.6], [9.4, 0.11, 10.7], [6.22, 0.49, 10.63], [3.36, -6.69, 10.65], [0.47, -6.3, 10.64], [11.26, -5.78, 10.68], [8.21, -5.07, 10.66], [5.21, -4.48, 10.67], [2.38, -3.97, 10.65], [13.18, -3.59, 10.63], [10.26, -3.2, 10.61], [7.11, -2.59, 10.73], [4.3, -1.7, 10.65], [8.31, -1.3, 9.35]]}, "run_times": ["search for forms and paths on the learned potential PET-MAD, 29 runs (127 to 188 atoms): 2 to 4,210 s each on 8 vCPUs (AMD EPYC, Intel Xeon).", "search for forms and paths on the learned potential PET-MAD, 2 runs (186 to 188 atoms): 6,986 to 8,549 s each on 16 vCPUs (Intel Xeon).", "force constants on the learned potential PET-MAD, from which DFT's optimiser starts, 41 runs (186 to 188 atoms): 45 to 529 s each on 8 vCPUs (AMD EPYC, Intel Xeon).", "r²SCAN relaxations of forms, paths and saddles in the DFT code, 44 runs (186 to 188 atoms): 18 to 544 s each on one H100.", "r²SCAN single point, with a search for lower electronic states, in the DFT code, 7 runs (128 to 187 atoms): 344 to 2,123 s each on 16 vCPUs (AMD EPYC, Intel Xeon, Intel Xeon 6975P-C).", "PBEsol stresses of the perfect crystal, for its lattice, in the DFT code (1 atoms): 5 s on 16 vCPUs (AMD EPYC).", "PBEsol single point, with a search for lower electronic states, in the DFT code, 12 runs (186 to 188 atoms): 27 to 43 s each on one H100.", "RPBE stresses of the perfect crystal, for its lattice, in the DFT code (1 atoms): 4 s on 16 vCPUs (AMD EPYC).", "RPBE single point, with a search for lower electronic states, in the DFT code, 12 runs (186 to 188 atoms): 29 to 46 s each on one H100.", "r²SCAN single point, with a search for lower electronic states, in the DFT code, 25 runs (186 to 188 atoms): 56 to 85 s each on one H100.", "r²SCAN single point, with a search for lower electronic states, in the DFT code (187 atoms): 56 s on one H200.", "PBEsol single point, with a search for lower electronic states, in the DFT code (187 atoms): 27 s on one H200.", "RPBE single point, with a search for lower electronic states, in the DFT code (187 atoms): 27 s on one H200.", "r²SCAN relaxations of forms, paths and saddles in the DFT code, 10 runs (128 to 129 atoms): 244 to 3,765 s each on 8 vCPUs (AMD EPYC, AMD EPYC 9755, Intel Xeon).", "PBEsol single point, with a search for lower electronic states, in the DFT code, 4 runs (128 to 129 atoms): 217 to 581 s each on 16 vCPUs (AMD EPYC, AMD EPYC 9R45, Intel Xeon).", "RPBE single point, with a search for lower electronic states, in the DFT code, 4 runs (128 to 129 atoms): 160 to 485 s each on 16 vCPUs (AMD EPYC, Intel Xeon)."]}